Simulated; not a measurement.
{"material": "Pm-3m ScAl₃(111) on Cmc2₁ Al₄CO₄(110)", "family": "metals on semiconductors and insulators", "design": {"substrate": "Al4CO4", "film": "ScAl3", "fit": 1}, "method": "One abrupt interface between two stoichiometric slabs in vacuum, at 0 K, with the film strained to the substrate. Indices are on the axes of each space group's standard setting. Each crystal was relaxed beforehand in r²SCAN+rVV10 in VASP. The learned potential PET-MAD ranked its faces and endings, and with D3 chose the arrangement, and but for magnetic metals and some other magnets set the film's thinning and inner displacements and each slab's far face, which DFT holds as they are. r²SCAN+rVV10 in our DFT code (PAW, 480 eV, dipole correction) relaxed up to 6 Å on each side of the interface, and the same atoms of each slab alone, for up to three pairs of endings. The values are those of the pair with the highest work of separation less the cost of its two cuts, which is the potential's less what the bare slabs gain in DFT. Band edges are those of the unstrained bulk crystals in HSE06, plus any spin–orbit shift from r²SCAN in VASP, lined up by the atoms' potentials in each slab's middle, and followed to the interface along any field there.", "check_against_measurements": {"summary": "The barriers were compared with published measurements on 249 pairs, whatever face was measured and with a pair's two barriers related by its measured gap, and were 0.45 eV off for electrons and 0.53 for holes (root mean square), with the largest misses on wide gaps. Their differences between two substrates under one metal beat predicting none, though for electrons only narrowly without the gaps of over 5 eV, but those between two metals on one substrate didn't: they were 0.44 eV off against 0.38, though 70% of those measured at 0.2 eV or more had the right sign. The works were compared with those of 62 pairs, mostly from liquid drops on ceramics or glass and then raised by 28% (the median by which the solid metals' calculated surface energies exceed their liquids' measured surface tensions), and were 0.76 J/m² too high on average, most of all on nitrides, SiC and diamond, and their differences were worse than predicting none (1.04 against 0.54 J/m²). The dipole is unchecked. Where two metals' barriers were calculated to differ by 0.65 eV or more, the measured difference was typically a third of that, so a ranking of metals is the calculation's, and may not hold in real contacts. The 25 electron barriers that were calculated at 0.6 eV or less, with 1.5 eV or more for holes, were 0.5 eV too low on average. About a fifth of the library was added after this comparison: most of its magnets, ordered alloys and semimetals, every crystal of over 24 atoms, and those with Pr, Nd or a noble gas. Eleven electron barriers with those metals, seven of them Cr's, were then 0.77 eV off, or 0.43 without Cr on BN, which was 2.2 eV too low. Three more were stopped unfinished.", "properties": {"electron barrier": {"bar": "missed, with an error in a change of substrate of 0.63 eV, against a bar of 0.40 and 1.31 for predicting no change", "least_change_taken_as_resolved": "0.65 eV"}, "hole barrier": {"bar": "missed, with an error in a change of substrate of 0.80 eV, against a bar of 0.40 and 1.71 for predicting no change", "least_change_taken_as_resolved": "0.8 eV"}}, "failed": {"a barrier's change between two metals on one substrate": "an error of 0.44 eV, against a bar of 0.40 and 0.38 for predicting no change", "work of separation": "an error in a change of 1.04 J/m², against a bar of 0.45 and 0.54 for predicting no change"}}, "known_limit": "Against measurements of liquid metals on crystals with a gap, this method's works of separation did worse than predicting no change. They are those of ideal, clean faces, and can be many times the measured ones, above all on diamond, SiC and nitrides.", "warnings": ["Nothing tests how far the two crystals would react in time, or whether this interface could be grown. Other faces, endings or oxygen contents can give very different values."], "caution": "Some of these results are doubtful; see the notes after them.", "substrate": {"formula": "Al4CO4", "space_group": "Cmc2_1", "lattice_lengths_A": [5.732, 8.5, 9.073], "face": "(110)", "cells_in_the_ending": 1, "outer_planes_before_relaxing": "O, Al₂ at 0.7 Å, O at 1.2 Å, CO₂ at 1.8 Å", "on_the_relaxed_bare_face": "each element's outermost atom lies at a depth of 0.0 Å for O, 0.8 Å for Al and 1.8 Å for C", "hse06_gap_eV": 5.21, "r2scan_rvv10_gap_without_spin_orbit_coupling_eV": 4.27, "spin_orbit_coupling_included": false, "bare_ionisation_energy_eV": 7.4, "bare_electron_affinity_eV": 2.19}, "film": {"formula": "ScAl3", "space_group": "Pm-3m", "lattice_lengths_A": [4.079, 4.079, 4.079], "face": "(111)", "cells_in_the_ending": 1, "outer_planes_before_relaxing": "ScAl₃, ScAl₃ at 2.4 Å", "on_the_relaxed_bare_face": "each element's outermost atom lies at a depth of 0.0 Å for Al and 0.1 Å for Sc", "note": "The lattice lengths are the unstrained crystal's, and the bare levels the strained film's.", "bare_work_function_eV": 4.32}, "fit": "3 cells of ScAl₃(111) on 2 of Al₄CO₄(110), with [11-2] along [1-10], in 93.0 Å² and 204 atoms; the film is strained by +4.9% and +2.6% in the plane and −1.5% along its normal", "values": {"electron_barrier_eV": 2.16, "hole_barrier_eV": 3.05, "work_of_separation_J_per_m2": 1.21, "shortest_distance_across_A": 1.8, "interface_dipole_eV": -0.03}, "standard_errors": {}, "definitions": {"electron_barrier_eV": "The substrate's conduction edge less the Fermi level.", "hole_barrier_eV": "The Fermi level less the substrate's valence edge.", "work_of_separation_J_per_m2": "The energy to part the interface into two relaxed slabs, with the film still strained.", "shortest_distance_across_A": "The shortest distance between an atom of the substrate and one of the film.", "interface_dipole_eV": "How far joining raises the film's levels against the substrate's, from where a common vacuum level puts them."}, "search": ["the learned potential PET-MAD, with D3's dispersion, relaxed 32 placings, and has a work of separation of 1.15 J/m² for this one", "Al₄CO₄ ends, before relaxing and in one cell of its face, in O, Al₂ at 0.7 Å, O at 1.2 Å, CO₂ at 1.8 Å", "ScAl₃ ends, before relaxing and in one cell of its face, in ScAl₃, ScAl₃ at 2.4 Å"], "other_endings": [], "bonding": "shortest distance across 1.80 Å (Al–O, the film's atom first); contacts within 1.17 times their covalent radii and 0.7 Å of both atoms' shortest: Al–O 2.2 per nm² at 1.80–1.81 Å, Sc–O 2.2 per nm² at 1.98–2.15 Å, Al–Al 4.3 per nm² at 2.70–2.77 Å, Sc–Al 1.1 per nm² at 3.40 Å", "structure": {"cell_A": [[-10.252, 0.0, 0.0], [-5.126, -9.073, 0.0], [0.0, 0.0, 44.8]], "symbols": "O Al Al O C O O Al Al Al Al O O C O Al Al O O Al Al O C O O Al Al Al Al O O C O Al Al O O Al Al O C O O Al Al Al Al O O C O Al Al O O Al Al O C O O Al Al Al Al O O C O Al Al O O Al Al O C O O Al Al Al Al O O C O Al Al O O Al Al O C O O Al Al Al Al O O C O Al Al O O Al Al O C O O Al Al Al Al O O C O Al Al O O Al Al O C O O Al Al Al Al O O C O Al Al O Sc Al Al Al Sc Al Al Al Sc Al Al Al Sc Al Al Al Sc Al Al Al Sc Al Al Al Sc Al Al Al Sc Al Al Al Sc Al Al Al Sc Al Al Al Sc Al Al Al Sc Al Al Al Sc Al Al Al Sc Al Al Al Sc Al Al Al", "substrate_atoms": 144, "positions_from_the_learned_potential_A": [[-9.78, -6.27, 7.17], [-5.86, -7.15, 7.99], [-8.72, -5.44, 8.19], [-5.49, -8.73, 8.46], [-7.13, -6.11, 8.98], [-7.18, -3.06, 9.12], [-9.67, -4.18, 9.02], [-8.78, -2.74, 9.57], [-6.26, -4.45, 9.6], [-5.35, -0.02, 10.13], [-7.78, -7.2, 10.42], [-7.0, -8.77, 10.81], [-9.52, -7.68, 10.83], [-9.52, -1.58, 10.84], [-6.03, -4.26, 11.39], [-8.08, -0.73, 11.81], [-5.48, -2.64, 11.98], [-7.79, -6.35, 12.0], [-6.95, -1.83, 12.57], [-9.27, -7.18, 12.58], [-6.65, -5.28, 12.76], [-8.65, -8.77, 13.19], [-5.22, -6.13, 13.74], [-5.21, -3.13, 13.75], [-7.72, -4.24, 13.82], [-6.94, -2.64, 14.16], [-9.4, -4.55, 14.38], [-8.54, -0.01, 14.96], [-5.87, -7.18, 15.17], [-10.22, -8.77, 15.52], [-7.6, -7.67, 15.59], [-7.6, -1.59, 15.59], [-9.29, -4.24, 16.15], [-6.16, -0.74, 16.56], [-8.68, -2.64, 16.74], [-5.86, -6.37, 16.77], [-10.16, -1.83, 17.32], [-7.34, -7.18, 17.35], [-9.85, -5.27, 17.53], [-6.73, -8.77, 17.94], [-8.42, -6.13, 18.49], [-8.41, -3.13, 18.5], [-5.8, -4.24, 18.57], [-10.14, -2.64, 18.91], [-7.48, -4.55, 19.13], [-6.62, -0.01, 19.71], [-9.08, -7.18, 19.93], [-8.3, -8.77, 20.27], [-5.68, -7.67, 20.34], [-5.67, -1.59, 20.35], [-7.34, -4.28, 20.91], [-9.37, -0.74, 21.33], [-6.73, -2.67, 21.48], [-9.05, -6.37, 21.52], [-8.22, -1.85, 22.03], [-5.44, -7.18, 22.13], [-7.93, -5.29, 22.32], [-9.99, -8.81, 22.66], [-6.49, -6.13, 23.32], [-6.48, -3.14, 23.24], [-8.99, -4.24, 23.36], [-8.21, -2.64, 23.63], [-5.52, -4.56, 23.88], [-14.92, -8.95, 24.48], [-7.19, -7.1, 24.85], [-6.26, -8.6, 25.29], [-8.83, -7.56, 24.88], [-8.88, -1.52, 24.98], [-5.32, -4.27, 25.62], [-7.4, -0.75, 25.96], [-9.9, -2.64, 26.13], [-6.23, -1.93, 26.5], [-4.65, -6.27, 7.17], [-10.99, -7.15, 7.99], [-3.59, -5.44, 8.19], [-10.61, -8.73, 8.46], [-12.26, -6.11, 8.98], [-2.06, -3.06, 9.12], [-4.55, -4.18, 9.02], [-3.65, -2.74, 9.57], [-11.38, -4.45, 9.6], [-0.22, -0.02, 10.13], [-12.91, -7.2, 10.42], [-12.12, -8.77, 10.81], [-4.39, -7.68, 10.83], [-4.39, -1.58, 10.84], [-11.16, -4.26, 11.39], [-2.95, -0.73, 11.81], [-10.6, -2.64, 11.98], [-12.92, -6.35, 12.0], [-1.83, -1.83, 12.57], [-4.15, -7.18, 12.58], [-11.77, -5.28, 12.76], [-13.77, -8.77, 13.19], [-10.34, -6.13, 13.74], [-10.34, -3.13, 13.75], [-2.59, -4.24, 13.82], [-1.81, -2.64, 14.16], [-4.27, -4.55, 14.38], [-3.41, -0.01, 14.96], [-11.0, -7.18, 15.17], [-5.09, -8.77, 15.52], [-12.73, -7.67, 15.59], [-2.47, -1.59, 15.59], [-4.16, -4.24, 16.15], [-1.04, -0.74, 16.56], [-3.55, -2.64, 16.74], [-10.98, -6.37, 16.77], [-5.03, -1.83, 17.32], [-12.47, -7.18, 17.35], [-4.73, -5.27, 17.53], [-11.85, -8.77, 17.94], [-13.55, -6.13, 18.49], [-3.29, -3.13, 18.5], [-10.92, -4.24, 18.57], [-5.02, -2.64, 18.91], [-12.6, -4.55, 19.13], [-1.49, -0.01, 19.71], [-14.2, -7.18, 19.93], [-13.42, -8.77, 20.27], [-10.81, -7.67, 20.34], [-10.8, -1.59, 20.35], [-12.46, -4.27, 20.89], [-4.23, -0.75, 21.31], [-1.58, -2.68, 21.48], [-3.94, -6.38, 21.53], [-3.07, -1.85, 22.02], [-10.53, -7.18, 22.11], [-13.05, -5.28, 22.28], [-15.16, -8.81, 22.69], [-11.61, -6.11, 23.26], [-11.58, -3.16, 23.24], [-3.85, -4.22, 23.29], [-3.04, -2.63, 23.62], [-10.66, -4.56, 23.97], [-9.74, -8.97, 24.44], [-12.34, -7.26, 24.56], [-11.44, -8.7, 25.02], [-13.96, -7.55, 24.91], [-3.67, -1.52, 24.97], [-10.62, -4.24, 25.72], [-2.3, -0.72, 26.04], [-4.68, -2.65, 26.11], [-1.14, -1.89, 26.72], [-2.64, -1.63, 37.57], [-10.3, -6.22, 37.63], [-5.17, -0.06, 37.63], [-7.8, -7.68, 37.63], [-6.03, -7.67, 35.24], [-3.48, -0.1, 35.28], [-8.61, -6.18, 35.28], [-11.15, -1.62, 35.29], [-9.45, -7.67, 32.94], [-12.01, -3.13, 32.94], [-1.76, -0.11, 32.94], [-4.32, -1.62, 32.94], [-2.65, -1.61, 30.67], [-10.29, -6.12, 30.51], [-5.14, -0.02, 30.64], [-7.71, -7.6, 30.53], [-6.02, -7.74, 28.11], [-8.63, -8.99, 28.33], [-8.45, -6.16, 28.13], [-11.11, -1.62, 28.49], [-7.77, -4.65, 37.57], [-10.3, -0.17, 37.63], [-10.3, -3.08, 37.63], [-7.8, -1.63, 37.63], [-6.03, -1.62, 35.24], [-8.6, -3.12, 35.28], [-8.61, -0.13, 35.28], [-6.02, -4.65, 35.29], [-9.45, -1.62, 32.94], [-6.88, -6.16, 32.94], [-6.88, -3.13, 32.94], [-9.45, -4.65, 32.94], [-7.66, -4.64, 30.63], [-0.06, -0.06, 30.62], [-10.34, -3.24, 30.58], [-7.8, -1.64, 30.63], [-6.03, -1.59, 28.44], [-8.64, -3.18, 28.44], [-8.58, -0.14, 28.37], [-5.7, -5.12, 27.18], [-12.89, -7.68, 37.57], [-5.18, -3.19, 37.63], [-5.17, -6.11, 37.63], [-2.67, -4.65, 37.63], [-11.16, -4.65, 35.24], [-3.48, -6.15, 35.28], [-3.48, -3.15, 35.28], [-11.15, -7.67, 35.29], [-4.32, -4.65, 32.94], [-6.88, -0.11, 32.94], [-12.01, -6.16, 32.94], [-14.57, -7.67, 32.94], [-12.83, -7.69, 30.68], [-5.14, -3.15, 30.68], [-5.13, -6.18, 30.53], [-12.82, -4.71, 30.54], [-11.07, -4.69, 27.8], [-13.65, -6.22, 28.24], [-3.58, -3.3, 28.45], [-11.1, -7.62, 28.23]], "relaxed_positions_A": [[-9.78, -6.27, 7.17], [-5.86, -7.15, 7.99], [-8.72, -5.44, 8.19], [-5.49, -8.73, 8.46], [-7.13, -6.11, 8.98], [-7.18, -3.06, 9.12], [-9.67, -4.18, 9.02], [-8.78, -2.74, 9.57], [-6.26, -4.45, 9.6], [-5.35, -0.02, 10.13], [-7.78, -7.2, 10.42], [-7.0, -8.77, 10.81], [-9.52, -7.68, 10.83], [-9.52, -1.58, 10.84], [-6.03, -4.26, 11.39], [-8.08, -0.73, 11.81], [-5.48, -2.64, 11.98], [-7.79, -6.35, 12.0], [-6.95, -1.83, 12.57], [-9.27, -7.18, 12.58], [-6.65, -5.28, 12.76], [-8.65, -8.77, 13.19], [-5.22, -6.13, 13.74], [-5.21, -3.13, 13.75], [-7.72, -4.24, 13.82], [-6.94, -2.64, 14.16], [-9.4, -4.55, 14.38], [-8.54, -0.01, 14.96], [-5.87, -7.18, 15.17], [-10.22, -8.77, 15.52], [-7.6, -7.67, 15.59], [-7.6, -1.59, 15.59], [-9.29, -4.24, 16.15], [-6.16, -0.74, 16.56], [-8.68, -2.64, 16.74], [-5.86, -6.37, 16.77], [-10.16, -1.83, 17.32], [-7.34, -7.18, 17.35], [-9.85, -5.27, 17.53], [-6.73, -8.77, 17.94], [-8.42, -6.13, 18.49], [-8.41, -3.13, 18.5], [-5.8, -4.24, 18.57], [-10.14, -2.64, 18.91], [-7.48, -4.55, 19.13], [-6.62, -0.01, 19.71], [-9.08, -7.18, 19.93], [-8.3, -8.77, 20.27], [-5.68, -7.67, 20.34], [-5.67, -1.59, 20.35], [-7.36, -4.26, 20.91], [-9.38, -0.74, 21.32], [-6.74, -2.65, 21.49], [-9.06, -6.37, 21.53], [-8.23, -1.84, 22.04], [-5.42, -7.18, 22.11], [-7.95, -5.28, 22.31], [-9.99, -8.81, 22.67], [-6.5, -6.13, 23.28], [-6.48, -3.14, 23.26], [-9.0, -4.25, 23.38], [-8.22, -2.64, 23.64], [-5.53, -4.56, 23.88], [-14.91, -8.97, 24.48], [-7.22, -7.21, 24.65], [-6.3, -8.64, 25.22], [-8.86, -7.58, 24.89], [-8.89, -1.54, 25.01], [-5.38, -4.29, 25.65], [-7.43, -0.76, 25.99], [-9.9, -2.64, 26.15], [-6.26, -1.93, 26.56], [-4.65, -6.27, 7.17], [-10.99, -7.15, 7.99], [-3.59, -5.44, 8.19], [-10.61, -8.73, 8.46], [-12.26, -6.11, 8.98], [-2.06, -3.06, 9.12], [-4.55, -4.18, 9.02], [-3.65, -2.74, 9.57], [-11.38, -4.45, 9.6], [-0.22, -0.02, 10.13], [-12.91, -7.2, 10.42], [-12.12, -8.77, 10.81], [-4.39, -7.68, 10.83], [-4.39, -1.58, 10.84], [-11.16, -4.26, 11.39], [-2.95, -0.73, 11.81], [-10.6, -2.64, 11.98], [-12.92, -6.35, 12.0], [-1.83, -1.83, 12.57], [-4.15, -7.18, 12.58], [-11.77, -5.28, 12.76], [-13.77, -8.77, 13.19], [-10.34, -6.13, 13.74], [-10.34, -3.13, 13.75], [-2.59, -4.24, 13.82], [-1.81, -2.64, 14.16], [-4.27, -4.55, 14.38], [-3.41, -0.01, 14.96], [-11.0, -7.18, 15.17], [-5.09, -8.77, 15.52], [-12.73, -7.67, 15.59], [-2.47, -1.59, 15.59], [-4.16, -4.24, 16.15], [-1.04, -0.74, 16.56], [-3.55, -2.64, 16.74], [-10.98, -6.37, 16.77], [-5.03, -1.83, 17.32], [-12.47, -7.18, 17.35], [-4.73, -5.27, 17.53], [-11.85, -8.77, 17.94], [-13.55, -6.13, 18.49], [-3.29, -3.13, 18.5], [-10.92, -4.24, 18.57], [-5.02, -2.64, 18.91], [-12.6, -4.55, 19.13], [-1.49, -0.01, 19.71], [-14.2, -7.18, 19.93], [-13.42, -8.77, 20.27], [-10.81, -7.67, 20.34], [-10.8, -1.59, 20.35], [-12.47, -4.26, 20.9], [-4.24, -0.75, 21.31], [-1.6, -2.66, 21.49], [-3.93, -6.38, 21.53], [-3.08, -1.84, 22.04], [-10.53, -7.18, 22.11], [-13.05, -5.28, 22.29], [-15.14, -8.8, 22.69], [-11.61, -6.12, 23.27], [-11.59, -3.15, 23.26], [-3.86, -4.22, 23.32], [-3.05, -2.63, 23.63], [-10.68, -4.56, 23.98], [-9.77, -9.0, 24.45], [-12.35, -7.27, 24.55], [-11.47, -8.73, 25.04], [-13.97, -7.58, 24.92], [-3.69, -1.54, 25.02], [-10.64, -4.24, 25.76], [-2.31, -0.72, 26.07], [-4.73, -2.67, 26.14], [-1.14, -1.87, 26.76], [-2.63, -1.59, 37.66], [-10.29, -6.18, 37.71], [-5.16, -0.02, 37.72], [-7.79, -7.64, 37.72], [-6.02, -7.63, 35.33], [-3.47, -0.06, 35.37], [-8.6, -6.14, 35.37], [-11.14, -1.58, 35.38], [-9.44, -7.63, 33.03], [-12.0, -3.1, 33.03], [-1.75, -0.07, 33.03], [-4.31, -1.58, 33.03], [-2.63, -1.57, 30.72], [-10.27, -6.08, 30.6], [-5.13, 0.01, 30.72], [-7.73, -7.57, 30.66], [-6.01, -7.68, 28.33], [-8.61, -8.97, 28.38], [-8.45, -6.12, 28.27], [-11.09, -1.56, 28.51], [-7.75, -4.61, 37.66], [-10.29, -0.13, 37.71], [-10.29, -3.04, 37.72], [-7.79, -1.59, 37.72], [-6.02, -1.58, 35.33], [-8.59, -3.08, 35.37], [-8.6, -0.09, 35.37], [-6.01, -4.61, 35.38], [-9.44, -1.58, 33.03], [-6.87, -6.12, 33.03], [-6.87, -3.1, 33.03], [-9.44, -4.61, 33.03], [-7.67, -4.59, 30.7], [-0.04, -0.03, 30.72], [-10.32, -3.18, 30.67], [-7.79, -1.59, 30.72], [-6.02, -1.53, 28.49], [-8.66, -3.09, 28.51], [-8.57, -0.08, 28.42], [-5.64, -5.13, 27.23], [-12.88, -7.64, 37.66], [-5.16, -3.15, 37.71], [-5.16, -6.07, 37.72], [-2.66, -4.61, 37.72], [-11.15, -4.61, 35.33], [-3.47, -6.11, 35.37], [-3.47, -3.11, 35.37], [-11.14, -7.63, 35.38], [-4.31, -4.61, 33.03], [-6.87, -0.07, 33.03], [-12.0, -6.12, 33.03], [-14.56, -7.63, 33.03], [-12.83, -7.64, 30.75], [-5.15, -3.1, 30.76], [-5.12, -6.11, 30.65], [-12.81, -4.67, 30.64], [-11.07, -4.66, 27.82], [-13.62, -6.24, 28.27], [-3.6, -3.29, 28.51], [-11.1, -7.6, 28.29]], "largest_force_eV_per_A": 0.075}, "notes_on_the_results": {"warnings": ["The joined cell has rearranged, moving an atom of Al in ScAl₃ by 1.3 Å, and another search could end elsewhere."]}, "run_times": ["structure search with the learned potential PET-MAD and D3 (204 atoms): 392 s on 16 vCPUs (Intel Xeon).", "r²SCAN+rVV10 potentials and edges of a bulk crystal in our DFT code (18 atoms): 7 s on 16 vCPUs (AMD EPYC).", "HSE06 band edges of a bulk crystal in our DFT code (18 atoms): 10 s on 16 vCPUs (AMD EPYC).", "r²SCAN+rVV10 relaxation of a slab in our DFT code, 3 runs (60 to 204 atoms): 36 to 266 s each on 16 vCPUs (AMD EPYC, Intel Xeon).", "r²SCAN+rVV10 single point of a slab in our DFT code, 3 runs (60 to 204 atoms): 28 to 393 s each on 16 vCPUs (AMD EPYC)."]}